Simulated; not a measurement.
{"material": "amorphous Sb₁₉Ge₁₈Se₅₃.₅Te₉.₄", "family": "chalcogenide glasses", "design": {"Ge": 18, "As": 0, "Sb": 19, "Si": 0, "Ga": 0, "chalcogens": {"Se": 85, "Te": 15}}, "nominal_atomic_percent": {"Sb": 19, "Ge": 18, "Se": 53.55, "Te": 9.45}, "method": "One small cell of this glass, which a learned potential quenched from the melt. r²SCAN-D3 in the DFT code relaxed the atoms without spin, in a cell whose volume the potential had set, and HSE06 was run on the result. A gap lies between a cell's highest filled and lowest empty levels at Γ. The gap without tail states leaves about four orbitals per hundred atoms out of each band. The formation energy is from the elements' crystals, with no correction. The quench is many orders of magnitude faster than any real melt's, and the glass has no hydrogen or pores, so a deposited film may be denser or lighter. This composition may crystallise or unmix when it is really melted. In tests r²SCAN-D3 lowered the potential's resting cells by 20 to 75 meV/atom, so the potential's structures are approximate.", "check_against_measurements": "None of these values has been checked against measurements.", "atoms_in_the_cell": {"Ge": 14, "Sb": 14, "Se": 42, "Te": 8}, "shows_crystalline_order": false, "formation_energy_ev_per_atom": -0.166, "r2scan_gap_ev": 0.483, "r2scan_gap_without_tail_states_ev": 1.519, "hse06_gap_ev": 0.821, "hse06_gap_without_tail_states_ev": 1.985, "relaxation": {"converged": true, "steps": 22, "energy_change_ev": -2.015, "largest_force_left_ev_per_angstrom": 0.037}, "structure_from_the_learned_potential": {"cubic_cell_side_angstrom": 13.573, "positions_angstrom": {"Ge": [[2.934, 11.391, 7.169], [11.836, 2.447, 4.222], [7.103, 5.969, 9.15], [8.004, 0.619, 6.154], [4.431, 5.879, 11.907], [1.336, 4.53, 4.739], [2.024, 4.032, 11.402], [6.866, 2.5, 8.443], [3.082, 10.163, 12.577], [11.47, 13.323, 5.821], [0.582, 9.361, 0.728], [6.05, 7.399, 6.026], [7.006, 12.248, 13.441], [13.422, 12.451, 12.66]], "Sb": [[3.334, 4.561, 1.572], [9.471, 5.636, 5.436], [5.335, 2.502, 4.275], [1.638, 1.023, 5.446], [0.636, 8.239, 4.225], [12.581, 2.661, 11.808], [10.807, 6.848, 10.157], [9.039, 12.838, 10.658], [5.012, 0.362, 11.286], [4.141, 8.678, 8.939], [12.561, 11.989, 10.14], [8.157, 6.65, 1.479], [0.04, 7.082, 7.887], [5.391, 11.217, 4.855]], "Se": [[6.553, 6.761, 11.34], [2.791, 10.887, 4.853], [2.194, 12.481, 12.171], [9.231, 4.941, 9.369], [11.413, 0.206, 3.493], [2.684, 6.083, 10.302], [0.277, 3.161, 3.077], [11.264, 0.655, 9.936], [5.736, 3.683, 1.991], [5.942, 0.571, 7.41], [5.337, 0.279, 0.297], [12.723, 5.223, 9.455], [4.217, 3.482, 12.187], [13.033, 0.954, 0.138], [7.496, 7.947, 7.837], [0.966, 8.895, 12.039], [4.013, 6.833, 0.447], [6.898, 5.421, 5.014], [0.454, 4.555, 13.075], [5.47, 4.405, 8.34], [13.075, 6.022, 5.431], [10.497, 10.615, 10.783], [13.466, 7.405, 1.872], [11.27, 8.163, 7.918], [9.446, 12.393, 6.713], [5.262, 10.842, 7.557], [2.443, 0.037, 7.763], [8.848, 2.611, 7.15], [1.186, 2.222, 10.206], [12.511, 11.06, 0.814], [6.124, 8.838, 4.15], [10.006, 3.826, 3.614], [12.2, 1.944, 6.557], [1.834, 9.932, 8.684], [3.793, 7.275, 6.767], [3.085, 5.877, 3.854], [13.07, 11.644, 6.368], [2.65, 10.186, 1.492], [3.546, 0.741, 3.613], [9.183, 13.18, 13.24], [2.308, 3.323, 6.51], [6.925, 10.519, 1.469]], "Te": [[11.971, 9.918, 4.782], [8.554, 9.091, 0.126], [6.261, 11.334, 11.05], [7.453, 0.721, 3.639], [10.44, 5.822, 13.528], [9.972, 3.188, 13.324], [9.767, 7.702, 3.542], [7.385, 2.036, 10.958]]}}, "structure_relaxed_by_dft": {"cubic_cell_side_angstrom": 13.573, "positions_angstrom": {"Ge": [[3.008, 11.428, 7.388], [11.798, 2.312, 4.158], [7.297, 6.035, 9.442], [8.058, 0.76, 6.309], [4.535, 6.032, 12.024], [1.262, 4.335, 4.746], [2.033, 4.121, 11.295], [7.067, 2.625, 8.695], [2.508, 9.996, 11.701], [11.39, 13.178, 5.752], [0.198, 9.361, 0.598], [6.185, 7.221, 6.025], [6.675, 12.172, 13.303], [13.104, 12.352, 12.62]], "Sb": [[3.391, 4.349, 1.457], [9.689, 5.432, 5.604], [5.276, 2.614, 4.401], [1.662, 0.86, 5.514], [1.469, 8.524, 3.549], [12.436, 2.773, 11.715], [11.15, 7.071, 9.89], [9.02, 12.729, 10.46], [5.072, 0.544, 11.1], [4.413, 8.502, 8.824], [12.401, 11.491, 10.19], [8.447, 7.033, 1.709], [13.478, 7.352, 7.088], [5.372, 11.142, 4.847]], "Se": [[6.675, 6.943, 11.583], [2.723, 10.994, 5.07], [1.936, 12.271, 12.336], [9.426, 5.06, 9.522], [11.349, 0.072, 3.424], [2.824, 6.397, 10.424], [0.377, 2.785, 3.151], [11.311, 0.292, 9.806], [5.765, 3.493, 1.997], [5.996, 0.817, 7.555], [5.098, 0.301, 0.114], [13.099, 5.603, 9.062], [4.262, 3.656, 12.185], [12.622, 0.932, 13.551], [7.423, 7.965, 7.964], [0.259, 8.896, 11.859], [4.012, 6.764, 0.626], [7.064, 5.282, 5.035], [0.382, 4.632, 12.88], [5.665, 4.546, 8.596], [12.958, 5.766, 5.054], [10.159, 10.333, 10.66], [13.283, 7.474, 1.92], [11.086, 8.213, 7.523], [9.331, 12.332, 6.638], [5.391, 10.897, 7.56], [2.439, 0.012, 7.99], [9.074, 2.619, 7.44], [1.432, 2.253, 10.167], [12.236, 11.11, 0.931], [6.336, 8.817, 4.281], [10.167, 3.898, 3.506], [12.015, 1.806, 6.495], [2.069, 9.799, 8.872], [3.878, 7.208, 6.678], [3.161, 5.46, 3.889], [13.01, 11.571, 6.454], [2.254, 10.087, 1.604], [3.634, 0.677, 3.829], [8.903, 12.982, 13.154], [2.042, 3.185, 6.646], [6.416, 10.483, 1.364]], "Te": [[12.605, 9.774, 4.633], [8.881, 9.75, 1.028], [5.944, 11.369, 10.918], [7.498, 0.949, 3.827], [10.474, 6.319, 13.457], [10.282, 3.573, 13.572], [9.909, 7.723, 4.027], [7.553, 2.004, 11.155]]}}, "run_times": ["a learned potential's quench at 0.5 K/ps in LAMMPS, 4 melts to a run, 4 runs (400 to 401 atoms): 5,885 to 7,632 s each on 4 vCPUs (AMD EPYC).", "a learned potential's quench of 6 small cells in LAMMPS (83 atoms): 365 s on 4 vCPUs (AMD EPYC).", "r²SCAN-D3 relaxation, 6 runs (78 to 84 atoms): 255 to 559 s each on 16 vCPUs (Intel Xeon).", "r²SCAN-D3 single point, 6 runs (78 to 84 atoms): 10 to 25 s each on 16 vCPUs (AMD EPYC, Intel Xeon).", "HSE06 single point, 6 runs (78 to 84 atoms): 30 to 80 s each on 16 vCPUs (AMD EPYC, Intel Xeon)."]}